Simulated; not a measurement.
{"formula": "CsEuTaS4", "space_group": "P2_1/m", "property": "orbital make-up of the electronic states", "method": {"name": "r²SCAN+rVV10, with Löwdin's projections of the states", "program": "our DFT code", "known_error": "In our tests on 61 crystals, our DFT code and VASP agreed within 0.05 eV on a centre and 1 point on a share nine times in ten, but another choice of orbitals often changes a share by 10 to 60% of itself, and typically moves a centre by 0.1 eV, or by 0.3 for an early metal's d and 0.7 for a metal's p."}, "notes": ["Our DFT code projects the states on free atoms' orbitals, made orthogonal by Löwdin's method, and our own script averages over energy, so counts and shares are approximate.", "A shell's centre is the mean energy of the middle 80% of its filled states, over all its element's atoms, and its marks are the means around their 10% and 90% points. Its count includes its share of the bonds, so a formally empty shell has one too.", "Energies are from the valence-band top, and states are counted down to −12 eV, or −17 for Cs 5p, Eu 5d, Ta 5d and S 3p. A shell may have gaps between its marks, so its centre is a mean and needn't be a level. Weight in a distant band can pull a mark far out, and the centre too.", "The shares of the highest filled and the lowest empty state are means over any states that are degenerate with them. Those within 0.3 eV can differ, since a flatter band nearby can outweigh that state.", "The rest of the states lies in shells that aren't named, such as most elements' outer s, or in no orbital, as between the atoms. Most metals' empty p shells aren't projected on, so their neighbours' counts and shares take in part of that weight.", "The empty d shell of Cs isn't projected on, so the other atoms' shares take in part of that weight.", "The d shell of Eu is wide enough to take in part of the neighbours' states, so its weight in the filled states can be too high.", "These states are calculated without spin–orbit coupling, which would split Cs 5p, Eu 4f and Ta 5d.", "The remaining notes are on the crystal's structure and ground state.", "r²SCAN can make the volume of a compound of divalent Eu 5% too small.", "r²SCAN puts europium's filled 4f states too high, so the real gap may be much wider than r²SCAN's.", "With spin–orbit coupling a gap in r²SCAN+rVV10 is usually too narrow, so it needn't be nearer the real one than the gap without.", "r²SCAN+rVV10 can choose the wrong magnetic order, or give one to a crystal that really has none."], "caution": "The crystal's structure or ground state is in some doubt; see the notes after the results.", "structure": {"cell": {"a": 6.81, "b": 6.882, "c": 9.465, "beta": 108.49}, "sites": [["Cs", "2e", 0.2244, 0.25, 0.4364], ["Eu", "2e", 0.2724, 0.25, 0.9536], ["Ta", "2e", 0.7117, 0.25, 0.8276], ["S", "2e", 0.9115, 0.25, 0.6754], ["S", "2e", 0.9161, 0.25, 0.0679], ["S", "4f", 0.5081, 0.008, 0.2112]], "relaxed_in": "r²SCAN+rVV10", "starting_structure": "a guess, made by putting other elements into another crystal's structure, and relaxing or resizing it with learned potentials"}, "values": {"filled_shells": {"Cs 5p": {"electrons_per_atom": 6.0, "centre_eV": -9.37, "lower_mark_eV": -9.5, "upper_mark_eV": -9.2}, "Eu 5d": {"electrons_per_atom": 1.4, "centre_eV": null, "lower_mark_eV": null, "upper_mark_eV": -2.8}, "Eu 4f": {"electrons_per_atom": 6.9, "centre_eV": -0.1, "lower_mark_eV": -0.2, "upper_mark_eV": 0.0}, "Ta 5d": {"electrons_per_atom": 3.6, "centre_eV": null, "lower_mark_eV": null, "upper_mark_eV": -3.6}, "S 3p": {"electrons_per_atom": 4.6, "centre_eV": -3.78, "lower_mark_eV": -5.1, "upper_mark_eV": -2.7}}, "shares_within_0.3_eV_of_the_valence_band_top_percent": {"Eu 4f": 97, "Ta 5d": 1, "S 3p": 1}, "shares_within_0.3_eV_of_the_conduction_band_bottom_percent": {"Ta 5d": 51, "S 3p": 19, "Eu 5d": 14, "Eu 4f": 4, "the rest": 12}, "shares_of_the_highest_filled_state_percent": {"Eu 4f": 96, "S 3p": 4}, "shares_of_the_lowest_empty_state_percent": {"Ta 5d": 55, "S 3p": 14, "Eu 4f": 10, "Eu 5d": 10, "the rest": 11}, "other_spins_edge_below_the_valence_band_top_eV": 2.19, "other_spins_edge_above_the_conduction_band_bottom_eV": 0.05, "top_and_bottom_have_opposite_spins": false}, "ground_state": {"method": "r²SCAN+rVV10", "program": "our DFT code", "energy_above_hull_meV_per_atom": 21, "magnetic_order": "ferromagnetic", "kind_of_order_is_decided_in_this_method": false}, "notes_on_the_results": {"notes": ["Part of Eu 5d lies far down, among the s bands, which pull its lower mark down to −13.6 eV, and can pull its centre too, which comes out at −5.69 eV, so neither is given as a value.", "Part of Ta 5d lies far down, among the s bands, which pull its lower mark down to −10.5 eV, and can pull its centre too, which comes out at −4.72 eV, so neither is given as a value.", "The highest energy at which Cs 5p holds most of the states is −9.25 eV, and the next band begins 3.65 eV above that.", "The remaining notes are on the crystal's structure and ground state.", "The magnetic order is undecided, since the lowest states are too close to rank with confidence."]}, "run_times": {"this_property": ["Our DFT code, r²SCAN+rVV10 single point with density of states (14 atoms, 100 k-points, 504-point k-mesh for the density of states, spin-polarised): 82 s on 16 vCPUs (AMD EPYC)."]}}